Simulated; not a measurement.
{"formula": "SrY3Rh8", "space_group": "R3m", "property": "Bader charges", "method": {"name": "r²SCAN, with Bader's analysis of the density", "program": "our DFT code", "known_error": "In our tests on over 100 crystals, our DFT code's and VASP's mean charges of an element differed by 0.01 e in the median, and by about 0.3 e at most, in perchlorates, where our DFT code's match a calculation with all the electrons."}, "notes": ["A Bader charge is not an oxidation state: in a salt it's usually smaller, and in an alloy it also counts how the atoms share the space.", "Our own script averages the atoms' charges, and gives any maximum of the density on a bond between two like atoms of a non-metal or metalloid to those atoms.", "Electrons between the atoms, as in an electride, count as an atom's unless the density has a maximum there."], "values": {"mean_charges_e": {"Sr": 1.23, "Y": 1.68, "Rh": -0.78}, "mean_basin_volumes_Å3": {"Sr": 15.9, "Y": 14.7, "Rh": 19.3}}, "structure": {"cell": {"a": 5.331, "c": 26.141}, "sites": [["Sr", "3a", 0, 0, 0], ["Y", "3a", 0, 0, 0.1244], ["Y", "3a", 0, 0, 0.5005], ["Y", "3a", 0, 0, 0.6261], ["Rh", "3a", 0, 0, 0.3128], ["Rh", "3a", 0, 0, 0.8129], ["Rh", "9b", 0.1659, 0.8341, 0.3981], ["Rh", "9b", 0.1678, 0.8322, 0.8945]], "relaxed_in": "r²SCAN", "starting_structure": "a guess, made by putting other elements into a known structure and scaling its cell"}, "ground_state": {"method": "r²SCAN", "program": "our DFT code", "energy_above_hull_meV_per_atom": 2, "magnetic_order": "none"}, "run_times": {"this_property": ["Our DFT code, r²SCAN single point with Bader charges (12 atoms, 500 k-points): 54 s on 4 vCPUs (AMD EPYC)."]}}